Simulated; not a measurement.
{"film": "amorphous In–Sn–Zn oxide (In:Sn:Zn = 1:1:1)", "defect": "one H in an oxygen vacancy", "series": "Single H atoms in oxygen vacancies in amorphous In–Sn–Zn oxide (In:Sn:Zn = 1:1:1), from site to site", "method": "Plane-wave PAW DFT in our DFT code, at the one k-point (¼, ¼, ¼) and at the film's own fixed lattice. r²SCAN found the structures, with the middle of a smooth cutoff at 330 eV in the searches and then at 540 eV. HSE06, DD-PBE0 and HISS are single points at those structures, at 510 eV. DD-PBE0 has 1/ε∞ = 0.256 of exact exchange, by the film's calculated ε∞, and HISS is a double range-separated hybrid. An even number of electrons was relaxed without spin, and then tested for a lower magnetic state in r²SCAN, but in the hybrids only at saddles with a narrow gap. \"HSE06, relaxed\" is no single point, but has each structure converged again in HSE06. At each charge DFT relaxed starting structures about the site, and for a full shell that stayed there a learned potential proposed more. The lowest form at the site was taken, which needn't be the lowest in the cell. Where hops were searched, it then settled, step by step, into any lower minimum that it reaches with its electrons kept, either over less than 0.2 eV or, if that minimum is no hop away, by a way no higher than its lowest hop. Values are for the settled form unless they say otherwise. Only forms with the H on metal were searched, and a hydroxyl beside trapped electrons may lie lower, as one did by 1.1 eV in r²SCAN in a cell of amorphous SnO₂. Further electrons count as the defect's if a metal within 4.2 Å of the H has a good share of them, so their trap may be a new bond beside it. Some starts at −1 moved metals, an O or the H by 1 to 3 Å to make room for one, and how fast such a form arises is unknown. The learned potential followed up only the first round of those starts, and only where that gave a new or lower form. A hop moves an O or H by over 1.5 Å to another site, or changes what an H is bonded to. It keeps any trapped electrons at every minimum and saddle on its way, and in r²SCAN has a barrier back of at least 0.15 eV. Its barrier is r²SCAN's highest saddle over the start, with no zero-point energy or correction for images. Where it has several, those within 0.1 eV of that one were tested too, and some lower ones, as where its prefactor is large. Its rate adds the waiting time over any of them that lengthens the wait by a quarter or more in some method. An untested one may still be the slowest. A rate is along that one way, and counts no time in any minimum but the start. A hop's end may fall further. A single hop may be undone, so these aren't the activation energies of diffusion. Climbing-image nudged elastic bands (NEBs) ran towards the likeliest neighbouring minima. A saddle was sought at each hump, and any that converged was relaxed down both sides, until saddles, or NEBs with no hump, joined the two ends, or a few rounds had run. The lowest hops found are given, with each sort of end in turn. Rates are from harmonic transition-state theory with quantum modes and no thermal expansion, times Skodje and Truhlar's tunnelling factor for a parabolic barrier. A prefactor is one saddle's rate divided by exp(−barrier/kT), so it includes the zero-point energy, which the barrier leaves out. Every method's rate has r²SCAN's prefactor, in which any other mode within 15 cm⁻¹ of zero counts as 15. The modes are the whole cell's, at the lower cutoff. Structures and charges are r²SCAN's. A metal counts as bonded to O and to H within 2.65 and 2.45 Å for In, 2.6 and 2.35 Å for Sn and 2.5 and 2.25 Å for Zn. A bond to O is broken or made if it passes that by 0.15 Å on both sides. Coordinates are in Å from the O, the vacant site, the H or the middle of two H.", "film's_making": "The film is modelled by 6 cubic and periodic cells of 150 atoms, with no surface and no hydrogen of their own. They're fully oxidised (In at +3, Sn at +4, Zn at +2), so no cation dopes them, and they have no carriers. A learned potential cooled each from a melt, at 30 K/ps from 1,900 to 700 K, at no pressure. Its cations began mixed at random, and cells so small can't show whether they would separate. 1 more of this film's cells was dropped for beginning to crystallise. r²SCAN relaxed the cells to zero pressure, though a cube keeps a shear stress, mostly of 1 to 2 GPa, and aged them: it put a vacancy (neutral, and +2) or a proton at each O, or a hydride beside each metal atom, relaxed, undid that and relaxed again, and kept forms that were over 0.04 eV lower with no O–O or metal–metal bond. A wider search can still find lower ones. A sputtered or ALD film isn't made so, and its structure may differ.", "known_errors": "A random sample of defects was repeated, across some tens of amorphous oxides of In or Sn with various other cations. At the same structures, 55 r²SCAN barriers differed in VASP by 0.04 eV (root mean square; 5% of their mean). Against the RPA at the same structures, 227 barriers differed by 14% of their mean in r²SCAN, 8% in HSE06, 7% in DD-PBE0 and 18% in HISS (root mean squares). On average r²SCAN's were 7% lower, and HISS's 7% higher. The following tests are of the same methods in amorphous In–Ga–Zn oxides, and not in this film. At 34 sites r²SCAN's search was repeated with twice the effort and another seed. Of their 50 lowest barriers, 37 stayed within 0.05 eV. The rest moved by a median of 24%, and three several-fold, mostly as the defect began in another form. At the full cutoff and with opposite finite differences, 12 hops' r²SCAN prefactors moved by 0.08 of a decade (root mean square; 20%), but the harmonic approximation itself wasn't tested. Converged again in cells eight times as large, in r²SCAN at the lower cutoff, 61 barriers moved by 0.10 eV (root mean square; 12% of their mean), and most where the defect rearranges the film widely. Nine more had saddles whose filled level lay over r²SCAN's conduction edge or within 0.3 eV of it, and at least four of those ionised. Even with their electrons kept at the defect, the nine fell by 25% on average (17% in HSE06 at those structures), and two by over 75%.", "lab_check": "Nothing that this method gives for defects in this film has been checked against measurements. Against six measured amorphous oxides with Sn or Mg, HSE06's gaps were on average 31% too narrow, and HISS's and DD-PBE0's 12 and 15% off (root mean squares). What follows is of the same method in oxides of In, Ga and Zn alone. We found no measured barrier or rate that is known to be this defect's, so these values are unchecked. Models of films' anneals and transistors' drift that were built on like calculations have missed their tests against measurements.", "cell": {"atoms": "In20 Sn20 Zn20 O90", "side_Å": 12.39, "film's_density_g/cm³": 6.49}, "site": "cell 6, site 109 (In2Sn), an O that was chosen at random, apart from its cell's others", "charges": [{"charge": "+1", "start": {"vacant_O_site_in_the_perfect_film": {"its_metals_(and_how_many_O_each_has)": "Sn at 1.98 Å (6 O), In at 2.02 Å (6 O), In at 2.14 Å (6 O)", "Bader_charge_e": -1.29, "electron's_potential_energy_over_the_mean_at_O_eV": 0.09}, "hydrogen_is": "H on metal", "hydrogen": [{"nearest_O_Å": 2.581, "its_metals": "Sn at 1.89 Å (5 O), In at 1.96 Å (6 O), In at 2.36 Å (5 O)", "Bader_charge_e": -0.48}]}, "search": "36 relaxations at neighbouring places, 22 NEBs and 25 saddles", "hops": [{"hop": "from H on metal to a hydroxyl", "saddles_on_the_way": 1, "H_moves_Å": [2.21], "film's_change": {"furthest_move": "O by 0.54 Å", "move_over_0.5_Å": "1 O", "bonds_made": "1 In–O"}, "saddle": {"its_unstable_mode_moves_most": "H", "hydrogen": [{"nearest_O_Å": 1.368, "next_O_Å": 2.66, "between_those_O_Å": 2.7, "nearest_O's_metals": "Sn at 2.07 Å (5 O), Sn at 2.25 Å (6 O), In at 2.33 Å (6 O)", "its_metals": "In at 2.01 Å (4 O), Sn at 2.22 Å (5 O)", "Bader_charge_e": 0.03}], "atoms_within_3.5_Å_of_the_moving_H_xyz": "H 0.00 0.00 0.00; O 0.74 1.15 0.01; In -0.87 -1.73 -0.57; Sn -0.94 1.70 -1.08; O 0.25 0.58 -2.59; Zn 1.83 -0.55 -1.90; O -0.80 0.93 2.45; O 1.36 -2.15 -1.10; Sn 1.15 1.22 2.22; O 1.82 -0.71 2.20; In -2.09 -0.63 2.21; O -2.35 -2.32 0.96; In 2.86 1.79 -0.71; O -1.88 2.90 0.33", "imaginary_wavenumber_cm⁻¹": 1338}, "end": {"hydrogen_is": "a hydroxyl", "hydrogen": [{"nearest_O_Å": 0.976, "next_O_Å": 2.39, "between_those_O_Å": 2.93, "nearest_O's_metals": "In at 2.23 Å (6 O), Sn at 2.28 Å (5 O), Sn at 2.31 Å (6 O)", "Bader_charge_e": 0.56}], "trapped_electrons": {"of_the_highest_filled_level": "Sn with 5 O has 18% (and gains 0.79 e), In with 5 O has 11% (and gains 0.37 e)", "closest_of_those_metals": "Sn–In at 3.06 Å, against 3.51 in the perfect film"}}, "end_over_the_start_eV": {"r²SCAN": 0.26, "HSE06": 0.22, "DD-PBE0": 0.23, "HISS": 0.45, "HSE06, relaxed": 0.22}, "barrier_eV": {"r²SCAN": 1.16, "HSE06": 1.22, "DD-PBE0": 1.24, "HISS": 1.53, "HSE06, relaxed": 1.23}, "barrier's_range_across_methods": {"eV": 0.37, "percent_of_their_mean": 29}, "zero-point_change_eV": -0.1, "rates": {"100 °C": {"prefactor_THz": 1200.0, "log10_of_the_rate_per_second": {"r²SCAN": -0.5, "HSE06": -1.4, "DD-PBE0": -1.7, "HISS": -5.6, "HSE06, relaxed": -1.5}, "range_in_decades": 5.0, "H's_rate_over_D's": 4.8}, "250 °C": {"prefactor_THz": 300.0, "log10_of_the_rate_per_second": {"r²SCAN": 3.3, "HSE06": 2.7, "DD-PBE0": 2.5, "HISS": -0.3, "HSE06, relaxed": 2.6}, "range_in_decades": 3.6, "H's_rate_over_D's": 2.4}, "400 °C": {"prefactor_THz": 180.0, "log10_of_the_rate_per_second": {"r²SCAN": 5.6, "HSE06": 5.1, "DD-PBE0": 5.0, "HISS": 2.8, "HSE06, relaxed": 5.0}, "range_in_decades": 2.8, "H's_rate_over_D's": 1.9}}}, {"hop": "from H on metal to a hydroxyl", "saddles_on_the_way": 1, "H_moves_Å": [2.56], "film's_change": {"furthest_move": "Sn by 0.96 Å", "move_over_0.5_Å": "1 Sn, 1 Zn and 1 O", "bonds_broken": "1 In–O, 2 Sn–O and 1 Zn–O", "bonds_made": "1 Sn–O and 2 Zn–O"}, "saddle": {"its_unstable_mode_moves_most": "H", "hydrogen": [{"nearest_O_Å": 1.521, "its_metals": "In at 1.97 Å (5 O), Sn at 1.99 Å (4 O)", "Bader_charge_e": -0.13}], "atoms_within_3.5_Å_of_the_moving_H_xyz": "H 0.00 0.00 0.00; O 0.91 0.42 -1.14; In -0.39 -1.77 0.78; Sn -0.51 1.77 0.76; O 1.32 1.51 1.55; Zn 2.47 -0.63 -0.42; O -2.20 1.65 -0.37; O 1.79 -2.12 0.45; O -2.31 -1.69 -0.14; O 0.17 -2.34 -1.69; Sn 0.93 -0.76 -2.87; O -0.06 3.25 -0.67", "imaginary_wavenumber_cm⁻¹": 1156}, "end": {"hydrogen_is": "a hydroxyl", "hydrogen": [{"nearest_O_Å": 0.971, "next_O_Å": 2.27, "between_those_O_Å": 3.21, "nearest_O's_metals": "Sn at 2.12 Å (6 O), Zn at 2.13 Å (4 O), In at 2.58 Å (7 O)", "Bader_charge_e": 0.57}], "trapped_electrons": {"of_the_highest_filled_level": "Sn with 4 O has 17% (and gains 0.79 e), In with 4 O has 13% (and gains 0.41 e)", "closest_of_those_metals": "Sn–In at 3.04 Å, against 3.51 in the perfect film"}}, "end_over_the_start_eV": {"r²SCAN": -0.13, "HSE06": -0.22, "DD-PBE0": -0.21, "HISS": -0.08, "HSE06, relaxed": -0.2}, "barrier_eV": {"r²SCAN": 1.2, "HSE06": 1.29, "DD-PBE0": 1.31, "HISS": 1.56, "HSE06, relaxed": 1.31}, "barrier's_range_across_methods": {"eV": 0.36, "percent_of_their_mean": 27}, "zero-point_change_eV": -0.08, "rates": {"100 °C": {"prefactor_THz": 170.0, "log10_of_the_rate_per_second": {"r²SCAN": -2.0, "HSE06": -3.3, "DD-PBE0": -3.5, "HISS": -6.9, "HSE06, relaxed": -3.4}, "range_in_decades": 4.9, "H's_rate_over_D's": 3.1}, "250 °C": {"prefactor_THz": 66.0, "log10_of_the_rate_per_second": {"r²SCAN": 2.3, "HSE06": 1.4, "DD-PBE0": 1.2, "HISS": -1.2, "HSE06, relaxed": 1.2}, "range_in_decades": 3.5, "H's_rate_over_D's": 2.0}, "400 °C": {"prefactor_THz": 47.0, "log10_of_the_rate_per_second": {"r²SCAN": 4.7, "HSE06": 4.0, "DD-PBE0": 3.8, "HISS": 2.0, "HSE06, relaxed": 3.9}, "range_in_decades": 2.7, "H's_rate_over_D's": 1.7}}}, {"hop": "H moves among the metals", "saddles_on_the_way": 1, "H_moves_Å": [3.4], "film's_change": {"furthest_move": "Zn by 0.46 Å", "bonds_broken": "1 Zn–O", "bonds_made": "1 Sn–O"}, "saddle": {"its_unstable_mode_moves_most": "H", "hydrogen": [{"nearest_O_Å": 2.317, "its_metals": "Zn at 1.68 Å (4 O)", "Bader_charge_e": -0.34}], "atoms_within_3.5_Å_of_the_moving_H_xyz": "H 0.00 0.00 0.00; Zn 0.77 -0.17 -1.48; O 0.22 -1.96 -1.21; O -0.45 2.28 0.17; O 0.64 -0.18 2.33; In -1.89 -1.33 -0.84; O -1.30 0.57 -2.06; In 1.56 2.29 -0.66; Sn -0.01 1.76 2.28; O 2.66 0.60 -1.53; O 1.87 2.17 1.43; Sn -2.10 2.30 -0.92; In 1.79 -2.86 -0.08; Zn -0.22 -1.81 2.92; O -1.97 1.44 2.45; O 0.43 -3.07 1.53", "imaginary_wavenumber_cm⁻¹": 534}, "end": {"hydrogen_is": "H on metal", "hydrogen": [{"nearest_O_Å": 2.373, "its_metals": "Zn at 1.61 Å (3 O), In at 1.90 Å (6 O)", "Bader_charge_e": -0.38}]}, "end_over_the_start_eV": {"r²SCAN": 1.49, "HSE06": 1.55, "DD-PBE0": 1.56, "HISS": 1.69, "HSE06, relaxed": 1.56}, "barrier_eV": {"r²SCAN": 2.16, "HSE06": 2.32, "DD-PBE0": 2.34, "HISS": 2.63, "HSE06, relaxed": 2.33}, "barrier's_range_across_methods": {"eV": 0.46, "percent_of_their_mean": 20}, "zero-point_change_eV": -0.1, "rates": {"100 °C": {"prefactor_THz": 300.0, "log10_of_the_rate_per_second": {"r²SCAN": -14.7, "HSE06": -16.9, "DD-PBE0": -17.1, "HISS": -21.0, "HSE06, relaxed": -16.9}, "range_in_decades": 6.3, "H's_rate_over_D's": 1.8}, "250 °C": {"prefactor_THz": 180.0, "log10_of_the_rate_per_second": {"r²SCAN": -6.6, "HSE06": -8.1, "DD-PBE0": -8.3, "HISS": -11.0, "HSE06, relaxed": -8.1}, "range_in_decades": 4.5, "H's_rate_over_D's": 1.6}, "400 °C": {"prefactor_THz": 150.0, "log10_of_the_rate_per_second": {"r²SCAN": -2.0, "HSE06": -3.2, "DD-PBE0": -3.3, "HISS": -5.5, "HSE06, relaxed": -3.2}, "range_in_decades": 3.5, "H's_rate_over_D's": 1.5}}}]}], "note_on_the_runs": "A run of rough relaxations has up to four, with the time of all and the steps of the longest.", "run_times": ["rough r²SCAN relaxations of a search, in our DFT code, 9 runs (150 atoms): 463 to 726 s each on 4 vCPUs (AMD EPYC).", "rough r²SCAN bands, with their saddles and descents, in our DFT code, 22 runs (150 atoms): 188 to 3,299 s each on 4 vCPUs (AMD EPYC, Intel Xeon).", "r²SCAN saddle search and single point, in our DFT code, 3 runs (150 atoms): 233 to 413 s each on 8 vCPUs (AMD EPYC, Intel Xeon).", "single points in HSE06, DD-PBE0, HISS, with the search for lower states, in our DFT code, 6 runs (150 atoms): 42 to 77 s each on one H100.", "HSE06 saddle search and single point, in our DFT code, 3 runs (150 atoms): 29 to 30 s each on one H100.", "r²SCAN relaxation and single point, in our DFT code, 3 runs (150 atoms): 287 to 476 s each on 8 vCPUs (Intel Xeon).", "HSE06 relaxation and single point, in our DFT code, 3 runs (150 atoms): 23 to 37 s each on one H100.", "the whole cell's rough r²SCAN force constants, by finite differences, in our DFT code, 4 runs (150 atoms): 151 to 201 s each on one H100."]}